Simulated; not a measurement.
{"formula": "Ba4AcIr3O12", "space_group": "C2/m", "property": "effective masses", "method": {"name": "r²SCAN without spin–orbit coupling or phonons, as the bare bands' conductivity masses, averaged over each edge's carriers at 300 K", "program": "The DFT code and BoltzTraP2 26.3.1"}, "notes": ["A carrier's mass is the harmonic mean over directions.", "The distance to the next band is the least at one k-point, among the states within 0.1 eV of the edge.", "Spin–orbit coupling on its heavy atoms can change the masses markedly.", "The moments are held in their order, which a real crystal may have lost at 300 K. Another order, even of nearly the same energy, can halve or double a heavy mass.", "Values are capped at 50 mₑ. A heavier mass is only rough, and the interpolation's noise can make it far too light.", "Coordinates of k are in the reciprocal axes of the conventional cell.", "The remaining notes are on the crystal's structure and ground state.", "The magnetic orders were compared without spin–orbit coupling, which is strong on Ir, and can change which is lowest.", "r²SCAN can choose the wrong magnetic order, or give one to a crystal that really has none."], "caution": "Some of these results are doubtful; see the notes after them.", "structure": {"cell": {"a": 10.222, "b": 6.006, "c": 10.959, "beta": 110.7}, "sites": [["Ba", "4i", 0.1304, 0, 0.3917], ["Ba", "4i", 0.2667, 0, 0.823], ["Ac", "2a", 0, 0, 0], ["Ir", "2d", 0, 0.5, 0.5], ["Ir", "4i", 0.4346, 0, 0.2541], ["O", "4i", 0.2519, 0, 0.1236], ["O", "4i", 0.3728, 0, 0.6051], ["O", "8j", 0.0064, 0.2636, 0.8371], ["O", "8j", 0.1121, 0.264, 0.6282]], "relaxed_in": "r²SCAN", "starting_structure": "a guess, made by putting other elements into another crystal's structure, and relaxing or resizing it with learned potentials"}, "values": {"electron_mass_mₑ": 3.6, "electron_masses_by_direction_mₑ": {"along a": 1.4, "along b": 10, "normal to the ab plane": "over 50"}, "electron_density_of_states_mass_mₑ": 7.6, "effective_density_of_conduction_states_at_300_K_per_cm3": 5.2e+20, "conduction_bottom_at": "near k = (0, 0.22, 0)", "distance_to_the_next_conduction_band_of_its_spin_eV": 0.58, "hole_mass_mₑ": 3.7, "hole_masses_by_direction_mₑ": {"along b": 2.5, "along a": 2.6, "normal to the ab plane": "over 50"}, "hole_density_of_states_mass_mₑ": 6.0, "effective_density_of_valence_states_at_300_K_per_cm3": 3.7e+20, "valence_top_at": "near k = (0.02, 0.45, 0.43)", "distance_to_the_next_valence_band_of_its_spin_eV": 0.08}, "ground_state": {"method": "r²SCAN", "program": "dft", "energy_above_hull_meV_per_atom": 1, "magnetic_order": "antiferromagnetic"}, "notes_on_the_results": {"notes": ["Electrons, whose edge lies at a point near k = (0, 0.22, 0): 1.37 mₑ along a, 10.5 along b and 430 normal to the ab plane, with a harmonic mean of 3.62. Their density-of-states mass, with all bands and valleys, is 7.57 mₑ. At the edge's own wavevector, the next band of its spin lies 0.70 eV higher. Among the states within 0.1 eV of the edge, that vertical distance falls to about 0.58 eV.", "Holes, whose edge lies at a point near k = (0.02, 0.45, 0.43): 2.48 mₑ along b, 2.59 along a and 67 normal to the ab plane, with a harmonic mean of 3.73. Their density-of-states mass, with all bands and valleys, is 6.01 mₑ. At the edge's own wavevector, the next band of its spin lies 0.27 eV lower. Among the states within 0.1 eV of the edge, that vertical distance falls to about 0.08 eV.", "The gap of these bands, 0.17 eV, is well under HSE06's, 1.36, but HSE06 can overstate the gaps of such compounds, so either may be the nearer.", "The real crystal may be a metal, without these band edges.", "The remaining notes are on the crystal's structure and ground state.", "Without a U, the gap in r²SCAN of a compound with moments on an open d shell can be several times too narrow."], "on_the_method": {"known_error": "We have no test on magnets or on bands as narrow as its electrons' and holes', whose masses depend strongly on the functional, and whose real carriers often hop as small polarons."}}, "run_times": {"this_property": ["r²SCAN single point with band energies, 6 runs (20 atoms, 288 k-points, spin-polarised): from 1.8 min (bands at 2 k-points) to 8.6 min (bands at 320 k-points) on 16 vCPUs, summing to 23 min.", "BoltzTraP2, band interpolation and Boltzmann transport (20 atoms, 10 bands, 529 irreducible k-points): 7 s on 4 vCPUs (AMD EPYC).", "Together these used 6.2 vCPU-hours."]}}